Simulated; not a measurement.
{"material": "Fm-3m Co(100) on P4₂/mnm MnF₂(100)", "family": "metals on semiconductors and insulators", "design": {"substrate": "MnF2", "film": "Co Fm-3m", "fit": 1}, "method": "One abrupt interface between two stoichiometric slabs in vacuum, at 0 K, with the film strained to the substrate. Indices are on the axes of each space group's standard setting. Each crystal was relaxed beforehand in r²SCAN+rVV10 in VASP. The learned potential PET-MAD ranked its faces and endings, and with D3 chose the arrangement, and but for magnetic metals and some other magnets set the film's thinning and inner displacements and each slab's far face, which DFT holds as they are. r²SCAN+rVV10 in our DFT code (PAW, 480 eV, dipole correction) relaxed up to 6 Å on each side of the interface, and the same atoms of each slab alone, for up to three pairs of endings. The values are those of the pair with the highest work of separation less the cost of its two cuts, which is the potential's less what the bare slabs gain in DFT. Band edges are those of the unstrained bulk crystals in HSE06, plus any spin–orbit shift from r²SCAN in VASP, lined up by the atoms' potentials in each slab's middle, and followed to the interface along any field there.", "check_against_measurements": {"summary": "The barriers were compared with published measurements on 249 pairs, whatever face was measured and with a pair's two barriers related by its measured gap, and were 0.45 eV off for electrons and 0.53 for holes (root mean square), with the largest misses on wide gaps. Their differences between two substrates under one metal beat predicting none, though for electrons only narrowly without the gaps of over 5 eV, but those between two metals on one substrate didn't: they were 0.44 eV off against 0.38, though 70% of those measured at 0.2 eV or more had the right sign. The works were compared with those of 62 pairs, mostly from liquid drops on ceramics or glass and then raised by 28% (the median by which the solid metals' calculated surface energies exceed their liquids' measured surface tensions), and were 0.76 J/m² too high on average, most of all on nitrides, SiC and diamond, and their differences were worse than predicting none (1.04 against 0.54 J/m²). The dipole is unchecked. Where two metals' barriers were calculated to differ by 0.65 eV or more, the measured difference was typically a third of that, so a ranking of metals is the calculation's, and may not hold in real contacts. The 25 electron barriers that were calculated at 0.6 eV or less, with 1.5 eV or more for holes, were 0.5 eV too low on average. About a fifth of the library was added after this comparison: most of its magnets, ordered alloys and semimetals, every crystal of over 24 atoms, and those with Pr, Nd or a noble gas. Eleven electron barriers with those metals, seven of them Cr's, were then 0.77 eV off, or 0.43 without Cr on BN, which was 2.2 eV too low. Three more were stopped unfinished.", "properties": {"electron barrier": {"bar": "missed, with an error in a change of substrate of 0.63 eV, against a bar of 0.40 and 1.31 for predicting no change", "least_change_taken_as_resolved": "0.65 eV"}, "hole barrier": {"bar": "missed, with an error in a change of substrate of 0.80 eV, against a bar of 0.40 and 1.71 for predicting no change", "least_change_taken_as_resolved": "0.8 eV"}}, "failed": {"a barrier's change between two metals on one substrate": "an error of 0.44 eV, against a bar of 0.40 and 0.38 for predicting no change", "work of separation": "an error in a change of 1.04 J/m², against a bar of 0.45 and 0.54 for predicting no change"}}, "warnings": ["HSE06 can miss a magnet's gap by over 1 eV. It makes those of iron(III)'s and chromium(III)'s oxides too wide, and those of manganese(II)'s compounds too narrow.", "Only one relative direction of the two magnets' spins was tried.", "Nothing tests how far the two crystals would react in time, or whether this interface could be grown. Other faces, endings or oxygen contents can give very different values."], "caution": "Some of these results are doubtful; see the notes after them.", "substrate": {"formula": "MnF2", "space_group": "P4_2/mnm", "lattice_lengths_A": [4.835, 4.835, 3.29], "face": "(100)", "cells_in_the_ending": 1, "outer_planes_before_relaxing": "F, Mn at 0.9 Å, F at 1.9 Å, F at 2.4 Å", "on_the_relaxed_bare_face": "each element's outermost atom lies at a depth of 0.0 Å for F and 0.9 Å for Mn", "space_group_note": "The group is that without the spins. The cell was relaxed in a magnetic order of lower symmetry.", "hse06_gap_eV": 4.82, "r2scan_rvv10_gap_without_spin_orbit_coupling_eV": 2.88, "spin_orbit_coupling_included": false, "bare_ionisation_energy_eV": 7.56, "bare_electron_affinity_eV": 2.74}, "film": {"formula": "Co", "space_group": "Fm-3m", "lattice_lengths_A": [3.502, 3.502, 3.502], "face": "(100)", "cells_in_the_ending": 1, "outer_planes_before_relaxing": "Co, Co at 1.8 Å", "note": "The lattice lengths are the unstrained crystal's, and the bare levels the strained film's.", "bare_work_function_eV": 4.5}, "fit": "8 cells of Co(100) on 3 of MnF₂(100), with [011] along [010], in 47.7 Å² and 128 atoms; the film is strained by −0.4% and −2.4% in the plane and +1.5% along its normal", "values": {"electron_barrier_eV": 2.72, "hole_barrier_eV": 2.1, "work_of_separation_J_per_m2": 0.9, "shortest_distance_across_A": 2.04, "interface_dipole_eV": -0.96}, "standard_errors": {}, "definitions": {"electron_barrier_eV": "The substrate's conduction edge less the Fermi level.", "hole_barrier_eV": "The Fermi level less the substrate's valence edge.", "work_of_separation_J_per_m2": "The energy to part the interface into two relaxed slabs, with the film still strained.", "shortest_distance_across_A": "The shortest distance between an atom of the substrate and one of the film.", "interface_dipole_eV": "How far joining raises the film's levels against the substrate's, from where a common vacuum level puts them."}, "search": ["the learned potential PET-MAD, with D3's dispersion, relaxed 32 placings, and has a work of separation of 1.05 J/m² for this one", "MnF₂ ends, before relaxing and in one cell of its face, in F, Mn at 0.9 Å, F at 1.9 Å, F at 2.4 Å", "the potential has no spin, and was given Zn in place of Mn and Ni in place of Co", "in the search, magnetic MnF₂ kept its bulk's structure throughout", "in the search, ferromagnetic Co kept its bulk's structure throughout"], "other_endings": [], "bonding": "shortest distance across 2.04 Å (Co–F, the film's atom first); contacts within 1.17 times their covalent radii and 0.7 Å of both atoms' shortest: Co–F 4.2 per nm² at 2.04–2.05 Å, Co–Mn 12.6 per nm² at 2.74–3.02 Å", "magnetism": ["bulk MnF₂ is antiferromagnetic, with 4.6 µB on Mn, which came lowest from 7 collinear starts in VASP's r²SCAN before it was relaxed, by 15 meV for each magnetic atom; longer and non-collinear orders weren't tried, and the real crystal's may differ", "in our DFT code's spheres, which differ from VASP's, its magnetic atoms nearest the interface have 4.1 µB on Mn, against 4.1 µB on Mn at the bare face; inside the slab they have 4.2 µB on Mn", "MnF₂'s cells are counted as magnetic ones, and its slab's moments needn't cancel", "with spins started as in the bulk, the joined cell has 103.2 µB, and its parts 104.1"], "moments_of_the_structures_atoms_bohr_magnetons": [-0.07, -4.18, -0.02, 0.02, 4.2, 0.03, -0.03, -4.2, -0.03, 0.03, 4.2, 0.03, -0.03, -4.2, -0.03, 0.03, 4.2, 0.03, -0.03, -4.21, -0.02, 0.04, 4.07, 0.09, -0.07, -4.18, -0.02, 0.02, 4.2, 0.03, -0.03, -4.2, -0.03, 0.03, 4.2, 0.03, -0.03, -4.2, -0.03, 0.03, 4.2, 0.03, -0.03, -4.2, -0.02, 0.04, 4.07, 0.08, -0.07, -4.18, -0.02, 0.02, 4.2, 0.03, -0.03, -4.2, -0.03, 0.03, 4.2, 0.03, -0.03, -4.2, -0.03, 0.03, 4.2, 0.03, -0.03, -4.19, -0.03, 0.04, 4.09, 0.08, 2.04, 1.91, 1.94, 1.93, 1.93, 1.91, 1.98, 2.04, 1.91, 1.94, 1.93, 1.94, 1.92, 2.0, 2.04, 1.91, 1.94, 1.93, 1.94, 1.91, 2.0, 2.04, 1.91, 1.94, 1.93, 1.93, 1.89, 1.98, 2.04, 1.92, 1.94, 1.93, 1.94, 1.91, 1.98, 2.03, 1.92, 1.94, 1.93, 1.94, 1.91, 1.99, 2.03, 1.92, 1.94, 1.93, 1.94, 1.91, 1.99, 2.04, 1.92, 1.94, 1.93, 1.94, 1.91, 1.98], "structure": {"cell_A": [[0.0, 4.835, 0.0], [-9.869, 0.0, 0.0], [0.0, 0.0, 44.8]], "symbols": "F Mn F F Mn F F Mn F F Mn F F Mn F F Mn F F Mn F F Mn F F Mn F F Mn F F Mn F F Mn F F Mn F F Mn F F Mn F F Mn F F Mn F F Mn F F Mn F F Mn F F Mn F F Mn F F Mn F F Mn F Co Co Co Co Co Co Co Co Co Co Co Co Co Co Co Co Co Co Co Co Co Co Co Co Co Co Co Co Co Co Co Co Co Co Co Co Co Co Co Co Co Co Co Co Co Co Co Co Co Co Co Co Co Co Co Co", "substrate_atoms": 72, "positions_from_the_learned_potential_A": [[-6.58, 1.47, 6.74], [-4.93, 2.42, 7.69], [-6.58, 3.37, 8.64], [-4.93, 0.95, 9.16], [-6.58, 4.84, 10.11], [-4.93, 3.89, 11.06], [-6.58, 1.47, 11.58], [-4.93, 2.42, 12.53], [-6.58, 3.37, 13.48], [-4.93, 0.95, 14.0], [-6.58, 4.84, 14.95], [-4.93, 3.89, 15.89], [-6.58, 1.47, 16.41], [-4.93, 2.42, 17.36], [-6.58, 3.37, 18.31], [-4.93, 0.95, 18.83], [-6.58, 0.0, 19.78], [-4.93, 3.89, 20.73], [-6.58, 1.47, 21.25], [-4.93, 2.42, 22.2], [-6.58, 3.37, 23.15], [-4.93, 0.95, 23.67], [-6.58, 0.0, 24.62], [-4.93, 3.89, 25.56], [-3.29, 1.47, 6.74], [-1.64, 2.42, 7.69], [-3.29, 3.37, 8.64], [-1.64, 0.95, 9.16], [-3.29, 4.84, 10.11], [-1.64, 3.89, 11.06], [-3.29, 1.47, 11.58], [-1.64, 2.42, 12.53], [-3.29, 3.37, 13.48], [-1.64, 0.95, 14.0], [-3.29, 4.84, 14.95], [-1.64, 3.89, 15.89], [-3.29, 1.47, 16.41], [-1.64, 2.42, 17.36], [-3.29, 3.37, 18.31], [-1.64, 0.95, 18.83], [-3.29, 0.0, 19.78], [-1.64, 3.89, 20.73], [-3.29, 1.47, 21.25], [-1.64, 2.42, 22.2], [-3.29, 3.37, 23.15], [-1.64, 0.95, 23.67], [-3.29, 0.0, 24.62], [-1.64, 3.89, 25.56], [0.0, 1.47, 6.74], [-8.22, 2.42, 7.69], [0.0, 3.37, 8.64], [-8.22, 0.95, 9.16], [0.0, 4.84, 10.11], [-8.22, 3.89, 11.06], [0.0, 1.47, 11.58], [-8.22, 2.42, 12.53], [0.0, 3.37, 13.48], [-8.22, 0.95, 14.0], [0.0, 4.84, 14.95], [-8.22, 3.89, 15.89], [0.0, 1.47, 16.41], [-8.22, 2.42, 17.36], [0.0, 3.37, 18.31], [-8.22, 0.95, 18.83], [0.0, 0.0, 19.78], [-8.22, 3.89, 20.73], [0.0, 1.47, 21.25], [-8.22, 2.42, 22.2], [0.0, 3.37, 23.15], [-8.22, 0.95, 23.67], [0.0, 0.0, 24.62], [-8.22, 3.89, 25.56], [-3.68, 1.12, 38.06], [-2.45, 2.33, 36.28], [-3.68, 1.12, 34.5], [-2.45, 2.33, 32.72], [-3.68, 1.12, 30.95], [-2.45, 2.33, 29.17], [-3.68, 1.12, 27.39], [-1.22, 1.12, 38.06], [-9.85, 2.33, 36.28], [-1.22, 1.12, 34.5], [-9.85, 2.33, 32.72], [-1.22, 1.12, 30.95], [-9.85, 2.33, 29.17], [-1.22, 1.12, 27.39], [-8.62, 1.12, 38.06], [-7.39, 2.33, 36.28], [-8.62, 1.12, 34.5], [-7.39, 2.33, 32.72], [-8.62, 1.12, 30.95], [-7.39, 2.33, 29.17], [-8.62, 1.12, 27.39], [-6.15, 1.12, 38.06], [-4.92, 2.33, 36.28], [-6.15, 1.12, 34.5], [-4.92, 2.33, 32.72], [-6.15, 1.12, 30.95], [-4.92, 2.33, 29.17], [-6.15, 1.12, 27.39], [-3.68, 3.54, 38.06], [-2.45, 4.75, 36.28], [-3.68, 3.54, 34.5], [-2.45, 4.75, 32.72], [-3.68, 3.54, 30.95], [-2.45, 4.75, 29.17], [-3.68, 3.54, 27.39], [-1.22, 3.54, 38.06], [-9.85, 4.75, 36.28], [-1.22, 3.54, 34.5], [-9.85, 4.75, 32.72], [-1.22, 3.54, 30.95], [-9.85, 4.75, 29.17], [-1.22, 3.54, 27.39], [-8.62, 3.54, 38.06], [-7.39, 4.75, 36.28], [-8.62, 3.54, 34.5], [-7.39, 4.75, 32.72], [-8.62, 3.54, 30.95], [-7.39, 4.75, 29.17], [-8.62, 3.54, 27.39], [-6.15, 3.54, 38.06], [-4.92, 4.75, 36.28], [-6.15, 3.54, 34.5], [-4.92, 4.75, 32.72], [-6.15, 3.54, 30.95], [-4.92, 4.75, 29.17], [-6.15, 3.54, 27.39]], "relaxed_positions_A": [[-6.58, 1.47, 6.74], [-4.93, 2.42, 7.69], [-6.58, 3.37, 8.64], [-4.93, 0.95, 9.16], [-6.58, 4.84, 10.11], [-4.93, 3.89, 11.06], [-6.58, 1.47, 11.58], [-4.93, 2.42, 12.53], [-6.58, 3.37, 13.48], [-4.93, 0.95, 14.0], [-6.58, 4.84, 14.95], [-4.93, 3.89, 15.89], [-6.58, 1.47, 16.41], [-4.93, 2.42, 17.36], [-6.58, 3.37, 18.31], [-4.93, 0.95, 18.83], [-6.58, 0.0, 19.78], [-4.93, 3.81, 20.65], [-6.59, 1.39, 21.34], [-4.93, 2.4, 22.19], [-6.54, 3.52, 22.96], [-4.93, 1.01, 23.83], [-6.61, -0.06, 24.59], [-4.94, 3.51, 25.18], [-3.29, 1.47, 6.74], [-1.64, 2.42, 7.69], [-3.29, 3.37, 8.64], [-1.64, 0.95, 9.16], [-3.29, 4.84, 10.11], [-1.64, 3.89, 11.06], [-3.29, 1.47, 11.58], [-1.64, 2.42, 12.53], [-3.29, 3.37, 13.48], [-1.64, 0.95, 14.0], [-3.29, 4.84, 14.95], [-1.64, 3.89, 15.89], [-3.29, 1.47, 16.41], [-1.64, 2.42, 17.36], [-3.29, 3.37, 18.31], [-1.64, 0.95, 18.83], [-3.29, 0.0, 19.78], [-1.66, 3.81, 20.63], [-3.28, 1.39, 21.34], [-1.64, 2.46, 22.21], [-3.33, 3.52, 22.96], [-1.66, 1.04, 23.79], [-3.26, -0.06, 24.6], [-1.57, 3.5, 24.93], [0.0, 1.47, 6.74], [-8.22, 2.42, 7.69], [0.0, 3.37, 8.64], [-8.22, 0.95, 9.16], [0.0, 4.84, 10.11], [-8.22, 3.89, 11.06], [0.0, 1.47, 11.58], [-8.22, 2.42, 12.53], [0.0, 3.37, 13.48], [-8.22, 0.95, 14.0], [0.0, 4.84, 14.95], [-8.22, 3.89, 15.89], [0.0, 1.47, 16.41], [-8.22, 2.42, 17.36], [0.0, 3.37, 18.31], [-8.22, 0.95, 18.83], [0.0, 0.0, 19.78], [-8.21, 3.81, 20.63], [0.0, 1.41, 21.34], [-8.22, 2.46, 22.21], [0.0, 3.62, 22.83], [-8.21, 1.04, 23.78], [0.0, -0.01, 24.56], [-8.29, 3.5, 24.93], [-3.68, 1.28, 37.63], [-2.45, 2.49, 35.85], [-3.68, 1.28, 34.08], [-2.45, 2.49, 32.3], [-3.67, 1.27, 30.54], [-2.44, 2.49, 28.75], [-3.69, 1.28, 27.05], [-1.21, 1.28, 37.63], [-9.85, 2.49, 35.85], [-1.21, 1.28, 34.08], [-9.85, 2.49, 32.3], [-1.21, 1.28, 30.52], [-9.85, 2.5, 28.7], [-1.22, 1.29, 26.97], [-8.62, 1.28, 37.63], [-7.38, 2.49, 35.85], [-8.62, 1.28, 34.08], [-7.38, 2.49, 32.3], [-8.62, 1.28, 30.52], [-7.39, 2.5, 28.75], [-8.61, 1.29, 26.97], [-6.15, 1.28, 37.63], [-4.92, 2.49, 35.85], [-6.15, 1.28, 34.08], [-4.92, 2.49, 32.3], [-6.16, 1.27, 30.54], [-4.92, 2.48, 28.82], [-6.15, 1.29, 27.05], [-3.68, 3.7, 37.63], [-2.45, 4.9, 35.85], [-3.68, 3.7, 34.08], [-2.45, 4.9, 32.3], [-3.67, 3.7, 30.54], [-2.44, 4.9, 28.74], [-3.72, 3.68, 27.07], [-1.21, 3.7, 37.63], [-9.85, 4.9, 35.85], [-1.21, 3.7, 34.08], [-9.85, 4.9, 32.3], [-1.21, 3.7, 30.52], [-9.85, 4.9, 28.7], [-1.25, 3.7, 26.94], [-8.62, 3.7, 37.63], [-7.38, 4.9, 35.85], [-8.62, 3.7, 34.08], [-7.38, 4.9, 32.3], [-8.62, 3.7, 30.52], [-7.39, 4.9, 28.73], [-8.58, 3.7, 26.94], [-6.15, 3.7, 37.63], [-4.92, 4.9, 35.85], [-6.15, 3.7, 34.08], [-4.92, 4.9, 32.3], [-6.16, 3.7, 30.54], [-4.92, 4.91, 28.78], [-6.1, 3.69, 27.06]], "largest_force_eV_per_A": 0.06}, "notes_on_the_results": {"known_limit": "Against measurements of liquid metals on crystals with a gap, this method's works of separation did worse than predicting no change. They are those of ideal, clean faces, and can be many times the measured ones, above all on diamond, SiC and nitrides. "}, "run_times": ["structure search with the learned potential PET-MAD and D3 (128 atoms): 65 s on 16 vCPUs (Intel Xeon).", "r²SCAN+rVV10 potentials and edges of a bulk crystal in our DFT code (6 atoms): 6 s on 16 vCPUs (AMD EPYC).", "HSE06 band edges of a bulk crystal in our DFT code (6 atoms): 20 s on 16 vCPUs (Intel Xeon).", "r²SCAN+rVV10 relaxation of a slab in our DFT code, 3 runs (56 to 128 atoms): 133 to 3,161 s each on 16 vCPUs (AMD EPYC, Intel Xeon).", "r²SCAN+rVV10 single point of a slab in our DFT code (128 atoms): 1,042 s on 60 vCPUs (Intel Xeon).", "r²SCAN+rVV10 single point of a slab in our DFT code, 2 runs (56 to 72 atoms): 142 to 299 s each on 16 vCPUs (AMD EPYC)."]}